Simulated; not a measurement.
{"material": "Cmcm Pd₃Te₂(010) on Pm-3m BaSnO₃(110)", "family": "metals on semiconductors and insulators", "design": {"substrate": "BaSnO3", "film": "Pd3Te2", "fit": 1}, "method": "One abrupt interface between two stoichiometric slabs in vacuum, at 0 K, with the film strained to the substrate. Indices are on the axes of each space group's standard setting. Each crystal was relaxed beforehand in r²SCAN+rVV10 in VASP. The learned potential PET-MAD ranked its faces and endings, and with D3 chose the arrangement, and but for magnetic metals and some other magnets set the film's thinning and inner displacements and each slab's far face, which DFT holds as they are. r²SCAN+rVV10 in our DFT code (PAW, 480 eV, dipole correction) relaxed up to 6 Å on each side of the interface, and the same atoms of each slab alone, for up to three pairs of endings. The values are those of the pair with the highest work of separation less the cost of its two cuts, which is the potential's less what the bare slabs gain in DFT. Band edges are those of the unstrained bulk crystals in HSE06, plus any spin–orbit shift from r²SCAN in VASP, lined up by the atoms' potentials in each slab's middle, and followed to the interface along any field there.", "check_against_measurements": {"summary": "The barriers were compared with published measurements on 249 pairs, whatever face was measured and with a pair's two barriers related by its measured gap, and were 0.45 eV off for electrons and 0.53 for holes (root mean square), with the largest misses on wide gaps. Their differences between two substrates under one metal beat predicting none, though for electrons only narrowly without the gaps of over 5 eV, but those between two metals on one substrate didn't: they were 0.44 eV off against 0.38, though 70% of those measured at 0.2 eV or more had the right sign. The works were compared with those of 62 pairs, mostly from liquid drops on ceramics or glass and then raised by 28% (the median by which the solid metals' calculated surface energies exceed their liquids' measured surface tensions), and were 0.76 J/m² too high on average, most of all on nitrides, SiC and diamond, and their differences were worse than predicting none (1.04 against 0.54 J/m²). The dipole is unchecked. Where two metals' barriers were calculated to differ by 0.65 eV or more, the measured difference was typically a third of that, so a ranking of metals is the calculation's, and may not hold in real contacts. The 25 electron barriers that were calculated at 0.6 eV or less, with 1.5 eV or more for holes, were 0.5 eV too low on average. About a fifth of the library was added after this comparison: most of its magnets, ordered alloys and semimetals, every crystal of over 24 atoms, and those with Pr, Nd or a noble gas. Eleven electron barriers with those metals, seven of them Cr's, were then 0.77 eV off, or 0.43 without Cr on BN, which was 2.2 eV too low. Three more were stopped unfinished.", "properties": {"electron barrier": {"bar": "missed, with an error in a change of substrate of 0.63 eV, against a bar of 0.40 and 1.31 for predicting no change", "least_change_taken_as_resolved": "0.65 eV"}, "hole barrier": {"bar": "missed, with an error in a change of substrate of 0.80 eV, against a bar of 0.40 and 1.71 for predicting no change", "least_change_taken_as_resolved": "0.8 eV"}}, "failed": {"a barrier's change between two metals on one substrate": "an error of 0.44 eV, against a bar of 0.40 and 0.38 for predicting no change", "work of separation": "an error in a change of 1.04 J/m², against a bar of 0.45 and 0.54 for predicting no change"}}, "known_limit": "Against measurements of liquid metals on crystals with a gap, this method's works of separation did worse than predicting no change. They are those of ideal, clean faces, and can be many times the measured ones, above all on diamond, SiC and nitrides.", "warnings": ["Nothing tests how far the two crystals would react in time, or whether this interface could be grown. Other faces, endings or oxygen contents can give very different values."], "caution": "Some of these results are doubtful; see the notes after them.", "substrate": {"formula": "BaSnO3", "space_group": "Pm-3m", "lattice_lengths_A": [4.123, 4.123, 4.123], "face": "(110)", "cells_in_the_ending": 1, "outer_planes_before_relaxing": "O, BaSnO at 1.5 Å, O₂ at 2.9 Å (the cut goes through a plane of O₂, and leaves it partly filled, with O)", "on_the_relaxed_bare_face": "each element's outermost atom lies at a depth of 0.0 Å for O, 1.0 Å for Ba and 1.2 Å for Sn", "hse06_gap_eV": 2.58, "r2scan_rvv10_gap_without_spin_orbit_coupling_eV": 1.63, "spin_orbit_coupling_included": true, "bare_ionisation_energy_eV": 7.59, "bare_electron_affinity_eV": 5.01}, "film": {"formula": "Pd3Te2", "space_group": "Cmcm", "lattice_lengths_A": [3.875, 12.691, 7.969], "face": "(010)", "cells_in_the_ending": 1, "outer_planes_before_relaxing": "Pd₂, Te₂ at 1.1 Å, Pd₂ at 2.2 Å", "on_the_relaxed_bare_face": "each element's outermost atom lies at a depth of 0.0 Å for Pd and 0.4 Å for Te", "note": "The lattice lengths are the unstrained crystal's, and the bare levels the strained film's.", "bare_work_function_eV": 4.75}, "fit": "3 cells of Pd₃Te₂(010) on 4 of BaSnO₃(110), with [001] along [001], in 96.2 Å² and 200 atoms; the film is strained by +3.5% and +0.3% in the plane and −2.2% along its normal", "values": {"electron_barrier_eV": -0.05, "hole_barrier_eV": 2.64, "work_of_separation_J_per_m2": 0.97, "shortest_distance_across_A": 2.13, "interface_dipole_eV": -0.2}, "standard_errors": {"electron_barrier_eV": 0.2, "hole_barrier_eV": 0.2, "interface_dipole_eV": 0.2}, "definitions": {"electron_barrier_eV": "The substrate's conduction edge less the Fermi level.", "hole_barrier_eV": "The Fermi level less the substrate's valence edge.", "work_of_separation_J_per_m2": "The energy to part the interface into two relaxed slabs, with the film still strained.", "shortest_distance_across_A": "The shortest distance between an atom of the substrate and one of the film.", "interface_dipole_eV": "How far joining raises the film's levels against the substrate's, from where a common vacuum level puts them.", "standard_errors": "Rough allowances for tied endings, a field in a slab, charge in r²SCAN's bands or a semimetal's gap on the k-mesh. They aren't statistical, and leave out the method's own error."}, "search": ["the learned potential PET-MAD, with D3's dispersion, relaxed 30 placings of 3 pairs of endings, and has a work of separation of 1.11 J/m² for this one", "BaSnO₃ ends, before relaxing and in one cell of its face, in O, BaSnO at 1.5 Å, O₂ at 2.9 Å (the cut goes through a plane of O₂, and leaves it partly filled, with O)", "Pd₃Te₂ ends, before relaxing and in one cell of its face, in Pd₂, Te₂ at 1.1 Å, Pd₂ at 2.2 Å"], "other_endings": ["in the same DFT with Pd₃Te₂ ending in Pd, Te₂ at 0.4 Å, Pd at 0.8 Å, Pd₂ at 2.5 Å, which ranks 0.04 J/m² behind: electron barrier −0.15 eV, hole barrier 2.73 eV, dipole −0.01 eV and work of separation 0.93 J/m², with a bare work function of 4.85 eV for Pd₃Te₂ and Pd–O nearest across (its joined cell's furthest atom, of O, moved 0.55 Å; less sure, for charge in r²SCAN's own bands and a negative barrier)", "in the same DFT with Pd₃Te₂ ending in Te, Pd₂ at 1.2 Å, Pd at 2.9 Å (the cut goes through a plane of Te₂, and leaves it partly filled, with Te), which ranks 0.51 J/m² behind: electron barrier −0.24 eV, hole barrier 2.82 eV, dipole +0.20 eV and work of separation 0.52 J/m², with a bare work function of 4.97 eV for Pd₃Te₂ and Te–O nearest across (its joined cell's furthest atom, of O, moved 0.48 Å; less sure, for charge in r²SCAN's own bands and a negative barrier)"], "bonding": "shortest distance across 2.13 Å (Pd–O, the film's atom first); contacts within 1.17 times their covalent radii and 0.7 Å of both atoms' shortest: Pd–O 4.2 per nm² at 2.13–2.17 Å, Pd–Sn 2.1 per nm² at 3.10–3.13 Å, Pd–Ba 2.1 per nm² at 3.60 Å, Te–Ba 3.1 per nm² at 3.69–3.82 Å", "structure": {"cell_A": [[8.247, 0.0, 0.0], [0.0, 11.662, 0.0], [0.0, 0.0, 46.08]], "symbols": "O Ba Sn O O O Ba Sn O O O Ba Sn O O O Ba Sn O O O Ba Sn O O O Ba Sn O O O Ba Sn O O O Ba Sn O O O Ba Sn O O O Ba Sn O O O Ba Sn O O O Ba Sn O O O Ba Sn O O O Ba Sn O O O Ba Sn O O O Ba Sn O O O Ba Sn O O O Ba Sn O O O Ba Sn O O O Ba Sn O O O Ba Sn O O O Ba Sn O O O Ba Sn O O O Ba Sn O O O Ba Sn O O O Ba Sn O O O Ba Sn O O O Ba Sn O O Pd Te Te Pd Pd Pd Te Te Pd Pd Pd Te Te Pd Pd Pd Te Te Pd Pd Pd Te Te Pd Pd Pd Te Te Pd Pd Pd Te Te Pd Pd Pd Te Te Pd Pd Pd Te Te Pd Pd Pd Te Te Pd Pd Pd Te Te Pd Pd Pd Te Te Pd Pd", "substrate_atoms": 140, "positions_from_the_learned_potential_A": [[2.06, 4.47, 7.05], [0.0, 11.52, 8.06], [2.06, 2.97, 8.3], [0.0, 2.62, 8.2], [2.06, 1.3, 9.5], [2.06, 4.23, 9.87], [8.24, 2.89, 11.18], [2.06, 11.66, 11.13], [8.25, 0.02, 11.13], [2.06, 4.37, 12.6], [2.06, 1.46, 12.6], [0.0, 0.0, 14.06], [2.06, 2.92, 14.06], [0.0, 2.92, 14.06], [2.06, 1.46, 15.52], [2.06, 4.37, 15.52], [0.0, 2.92, 16.97], [2.06, 0.0, 16.97], [0.0, 0.0, 16.97], [2.06, 4.37, 18.43], [2.06, 1.46, 18.43], [0.0, 0.0, 19.89], [2.06, 2.92, 19.89], [0.0, 2.92, 19.89], [2.06, 1.46, 21.35], [2.06, 4.37, 21.35], [8.25, 2.9, 22.79], [2.06, 0.01, 22.79], [8.25, 0.03, 22.85], [2.06, 4.27, 24.17], [2.06, 1.35, 24.44], [8.25, 11.62, 25.75], [2.06, 2.96, 25.75], [8.24, 2.75, 25.75], [2.05, 4.6, 26.9], [2.06, 10.3, 7.05], [0.0, 5.68, 8.06], [2.06, 8.81, 8.3], [0.0, 8.45, 8.2], [2.06, 7.14, 9.5], [2.06, 10.06, 9.87], [8.24, 8.72, 11.18], [2.06, 5.83, 11.13], [8.25, 5.85, 11.13], [2.06, 10.2, 12.6], [2.06, 7.29, 12.6], [0.0, 5.83, 14.06], [2.06, 8.75, 14.06], [0.0, 8.75, 14.06], [2.06, 7.29, 15.52], [2.06, 10.2, 15.52], [0.0, 8.75, 16.97], [2.06, 5.83, 16.97], [0.0, 5.83, 16.97], [2.06, 10.2, 18.43], [2.06, 7.29, 18.43], [0.0, 5.83, 19.89], [2.06, 8.75, 19.89], [0.0, 8.75, 19.89], [2.06, 7.29, 21.35], [2.06, 10.2, 21.35], [8.25, 8.73, 22.74], [2.06, 5.81, 22.79], [0.0, 5.84, 22.84], [2.04, 10.13, 24.15], [2.05, 7.19, 24.39], [8.25, 5.75, 25.69], [2.06, 8.8, 25.64], [8.25, 8.52, 25.77], [2.05, 10.33, 26.94], [6.19, 4.47, 7.05], [4.12, 11.52, 8.06], [6.19, 2.97, 8.3], [4.12, 2.62, 8.2], [6.19, 1.3, 9.5], [6.18, 4.23, 9.87], [4.12, 2.89, 11.18], [6.18, 11.66, 11.13], [4.12, 0.02, 11.13], [6.18, 4.37, 12.6], [6.18, 1.46, 12.6], [4.12, 0.0, 14.06], [6.18, 2.92, 14.06], [4.12, 2.92, 14.06], [6.18, 1.46, 15.52], [6.18, 4.37, 15.52], [4.12, 2.92, 16.97], [6.18, 0.0, 16.97], [4.12, 0.0, 16.97], [6.18, 4.37, 18.43], [6.18, 1.46, 18.43], [4.12, 0.0, 19.89], [6.18, 2.92, 19.89], [4.12, 2.92, 19.89], [6.18, 1.46, 21.35], [6.18, 4.37, 21.35], [4.12, 2.9, 22.78], [6.19, 0.01, 22.79], [4.12, 0.01, 22.86], [6.19, 4.27, 24.16], [6.19, 1.35, 24.44], [4.12, 11.61, 25.72], [6.18, 2.97, 25.74], [4.12, 2.75, 25.72], [6.19, 4.59, 26.9], [6.19, 10.3, 7.05], [4.12, 5.68, 8.06], [6.19, 8.81, 8.3], [4.12, 8.45, 8.2], [6.19, 7.14, 9.5], [6.18, 10.06, 9.87], [4.12, 8.72, 11.18], [6.18, 5.83, 11.13], [4.12, 5.85, 11.13], [6.18, 10.2, 12.6], [6.18, 7.29, 12.6], [4.12, 5.83, 14.06], [6.18, 8.75, 14.06], [4.12, 8.75, 14.06], [6.18, 7.29, 15.52], [6.18, 10.2, 15.52], [4.12, 8.75, 16.97], [6.18, 5.83, 16.97], [4.12, 5.83, 16.97], [6.18, 10.2, 18.43], [6.18, 7.29, 18.43], [4.12, 5.83, 19.89], [6.18, 8.75, 19.89], [4.12, 8.75, 19.89], [6.18, 7.29, 21.35], [6.18, 10.2, 21.35], [4.12, 8.74, 22.74], [6.19, 5.82, 22.78], [4.12, 5.84, 22.83], [6.21, 10.13, 24.14], [6.19, 7.19, 24.39], [4.12, 5.76, 25.6], [6.19, 8.8, 25.64], [4.12, 8.56, 25.68], [6.19, 10.32, 26.95], [8.23, 1.55, 39.03], [2.0, 11.27, 38.86], [6.21, 11.27, 38.86], [4.1, 1.55, 38.39], [6.63, 1.56, 36.82], [1.57, 1.56, 36.81], [4.1, 1.55, 35.79], [8.23, 3.5, 35.66], [5.63, 11.26, 34.67], [2.58, 11.28, 34.67], [8.23, 11.28, 33.02], [2.03, 1.55, 32.57], [6.19, 1.54, 32.57], [4.11, 3.47, 32.19], [6.75, 3.49, 30.59], [1.47, 3.5, 30.59], [4.1, 3.51, 29.54], [8.23, 1.55, 29.19], [5.63, 1.59, 28.58], [2.57, 1.59, 28.55], [8.23, 5.44, 39.03], [2.0, 3.5, 38.86], [6.21, 3.5, 38.86], [4.1, 5.44, 38.39], [6.63, 5.44, 36.82], [1.57, 5.45, 36.81], [4.1, 5.44, 35.79], [8.23, 7.39, 35.66], [5.63, 3.49, 34.67], [2.58, 3.51, 34.67], [8.24, 3.48, 33.03], [2.03, 5.4, 32.63], [6.19, 5.39, 32.63], [4.11, 7.39, 32.35], [6.77, 7.4, 30.67], [1.47, 7.4, 30.67], [4.11, 7.37, 29.77], [8.23, 5.49, 29.42], [5.57, 5.55, 28.69], [2.64, 5.57, 28.68], [8.23, 9.33, 39.03], [2.0, 7.39, 38.86], [6.21, 7.39, 38.86], [4.1, 9.32, 38.39], [6.63, 9.33, 36.82], [1.57, 9.33, 36.81], [4.1, 9.33, 35.79], [8.23, 11.27, 35.66], [5.63, 7.37, 34.67], [2.58, 7.39, 34.67], [8.24, 7.38, 33.05], [2.03, 9.38, 32.61], [6.19, 9.36, 32.62], [4.11, 11.29, 32.17], [6.75, 11.26, 30.57], [1.45, 11.26, 30.57], [4.1, 11.25, 29.51], [8.24, 9.26, 29.36], [5.59, 9.15, 28.64], [2.63, 9.13, 28.63]], "relaxed_positions_A": [[2.06, 4.47, 7.05], [0.0, 11.52, 8.06], [2.06, 2.97, 8.3], [0.0, 2.62, 8.2], [2.06, 1.3, 9.5], [2.06, 4.23, 9.87], [8.24, 2.89, 11.18], [2.06, 11.66, 11.13], [8.25, 0.02, 11.13], [2.06, 4.37, 12.6], [2.06, 1.46, 12.6], [0.0, 0.0, 14.06], [2.06, 2.92, 14.06], [0.0, 2.92, 14.06], [2.06, 1.46, 15.52], [2.06, 4.37, 15.52], [0.0, 2.92, 16.97], [2.06, 0.0, 16.97], [0.0, 0.0, 16.97], [2.06, 4.37, 18.43], [2.06, 1.46, 18.43], [0.0, 0.0, 19.89], [2.06, 2.92, 19.89], [0.0, 2.92, 19.89], [2.06, 1.46, 21.35], [2.06, 4.37, 21.35], [8.25, 2.9, 22.84], [2.06, 0.01, 22.81], [8.25, 0.02, 22.81], [2.06, 4.27, 24.16], [2.05, 1.37, 24.4], [8.25, 11.62, 25.77], [2.06, 2.97, 25.79], [8.24, 2.78, 25.7], [2.05, 4.65, 26.87], [2.06, 10.3, 7.05], [0.0, 5.68, 8.06], [2.06, 8.81, 8.3], [0.0, 8.45, 8.2], [2.06, 7.14, 9.5], [2.06, 10.06, 9.87], [8.24, 8.72, 11.18], [2.06, 5.83, 11.13], [8.25, 5.85, 11.13], [2.06, 10.2, 12.6], [2.06, 7.29, 12.6], [0.0, 5.83, 14.06], [2.06, 8.75, 14.06], [0.0, 8.75, 14.06], [2.06, 7.29, 15.52], [2.06, 10.2, 15.52], [0.0, 8.75, 16.97], [2.06, 5.83, 16.97], [0.0, 5.83, 16.97], [2.06, 10.2, 18.43], [2.06, 7.29, 18.43], [0.0, 5.83, 19.89], [2.06, 8.75, 19.89], [0.0, 8.75, 19.89], [2.06, 7.29, 21.35], [2.06, 10.2, 21.35], [8.25, 8.73, 22.78], [2.06, 5.81, 22.81], [-0.0, 5.84, 22.8], [2.04, 10.12, 24.13], [2.05, 7.21, 24.37], [8.25, 5.78, 25.74], [2.06, 8.81, 25.66], [8.25, 8.58, 25.69], [2.06, 10.38, 26.91], [6.19, 4.47, 7.05], [4.12, 11.52, 8.06], [6.19, 2.97, 8.3], [4.12, 2.62, 8.2], [6.19, 1.3, 9.5], [6.18, 4.23, 9.87], [4.12, 2.89, 11.18], [6.18, 11.66, 11.13], [4.12, 0.02, 11.13], [6.18, 4.37, 12.6], [6.18, 1.46, 12.6], [4.12, 0.0, 14.06], [6.18, 2.92, 14.06], [4.12, 2.92, 14.06], [6.18, 1.46, 15.52], [6.18, 4.37, 15.52], [4.12, 2.92, 16.97], [6.18, 0.0, 16.97], [4.12, 0.0, 16.97], [6.18, 4.37, 18.43], [6.18, 1.46, 18.43], [4.12, 0.0, 19.89], [6.18, 2.92, 19.89], [4.12, 2.92, 19.89], [6.18, 1.46, 21.35], [6.18, 4.37, 21.35], [4.12, 2.9, 22.82], [6.19, 0.01, 22.81], [4.12, 0.01, 22.82], [6.18, 4.28, 24.16], [6.19, 1.37, 24.4], [4.12, 11.61, 25.72], [6.18, 2.97, 25.78], [4.12, 2.79, 25.67], [6.2, 4.64, 26.87], [6.19, 10.3, 7.05], [4.12, 5.68, 8.06], [6.19, 8.81, 8.3], [4.12, 8.45, 8.2], [6.19, 7.14, 9.5], [6.18, 10.06, 9.87], [4.12, 8.72, 11.18], [6.18, 5.83, 11.13], [4.12, 5.85, 11.13], [6.18, 10.2, 12.6], [6.18, 7.29, 12.6], [4.12, 5.83, 14.06], [6.18, 8.75, 14.06], [4.12, 8.75, 14.06], [6.18, 7.29, 15.52], [6.18, 10.2, 15.52], [4.12, 8.75, 16.97], [6.18, 5.83, 16.97], [4.12, 5.83, 16.97], [6.18, 10.2, 18.43], [6.18, 7.29, 18.43], [4.12, 5.83, 19.89], [6.18, 8.75, 19.89], [4.12, 8.75, 19.89], [6.18, 7.29, 21.35], [6.18, 10.2, 21.35], [4.12, 8.74, 22.77], [6.19, 5.82, 22.81], [4.12, 5.85, 22.8], [6.21, 10.12, 24.13], [6.19, 7.21, 24.37], [4.12, 5.78, 25.64], [6.19, 8.81, 25.66], [4.12, 8.62, 25.6], [6.19, 10.38, 26.91], [8.24, 1.56, 39.03], [2.01, 11.28, 38.85], [6.22, 11.27, 38.86], [4.11, 1.55, 38.38], [6.64, 1.56, 36.81], [1.57, 1.56, 36.81], [4.11, 1.55, 35.79], [8.23, 3.5, 35.65], [5.63, 11.26, 34.67], [2.59, 11.28, 34.67], [8.23, 11.29, 33.0], [2.03, 1.56, 32.54], [6.19, 1.56, 32.54], [4.11, 3.49, 32.17], [6.76, 3.52, 30.55], [1.46, 3.52, 30.55], [4.11, 3.56, 29.5], [8.24, 1.54, 29.21], [5.64, 1.59, 28.54], [2.58, 1.59, 28.52], [8.24, 5.44, 39.03], [2.01, 3.5, 38.85], [6.22, 3.5, 38.86], [4.11, 5.44, 38.38], [6.64, 5.44, 36.81], [1.57, 5.45, 36.81], [4.11, 5.44, 35.79], [8.23, 7.39, 35.65], [5.63, 3.49, 34.67], [2.59, 3.51, 34.67], [8.24, 3.49, 33.02], [2.03, 5.39, 32.61], [6.19, 5.38, 32.61], [4.11, 7.41, 32.35], [6.8, 7.42, 30.65], [1.43, 7.42, 30.65], [4.12, 7.39, 29.81], [8.24, 5.51, 29.42], [5.57, 5.64, 28.64], [2.66, 5.65, 28.64], [8.24, 9.33, 39.03], [2.01, 7.39, 38.85], [6.22, 7.39, 38.86], [4.11, 9.32, 38.38], [6.64, 9.33, 36.81], [1.57, 9.33, 36.81], [4.11, 9.33, 35.79], [8.23, 11.27, 35.65], [5.63, 7.37, 34.67], [2.59, 7.39, 34.67], [8.24, 7.38, 33.05], [2.03, 9.4, 32.6], [6.2, 9.39, 32.6], [4.11, 11.29, 32.18], [6.76, 11.23, 30.51], [1.46, 11.23, 30.51], [4.11, 11.2, 29.51], [8.24, 9.25, 29.32], [5.59, 9.03, 28.49], [2.64, 9.03, 28.49]], "largest_force_eV_per_A": 0.066}, "notes_on_the_results": {"warnings": ["BaSnO₃'s bare levels, and so the dipole, are those of its partly filled plane, and may be far from a real surface's. So may the line-up, where the crystals hardly bond.", "The Fermi level has reached r²SCAN's own conduction band, whose carriers hold it back, so the barriers are less sure. The edges are read just behind the relaxed atoms.", "A negative barrier's size isn't reliable, since the edges were corrected after the charge had settled, and the k-mesh misses the band's extremum. It means that there is little or no barrier, and that the other is about the gap."]}, "run_times": ["structure search with the learned potential PET-MAD and D3 (200 atoms): 602 s on 16 vCPUs (AMD EPYC).", "r²SCAN+rVV10 potentials and edges of a bulk crystal in our DFT code (5 atoms): 8 s on 16 vCPUs (AMD EPYC).", "HSE06 band edges of a bulk crystal in our DFT code (5 atoms): 6 s on 16 vCPUs (AMD EPYC).", "r²SCAN+rVV10 relaxation of a slab in our DFT code, 7 runs (60 to 200 atoms): 53 to 837 s each on 16 vCPUs (AMD EPYC).", "r²SCAN+rVV10 single point of a slab in our DFT code, 3 runs (200 atoms): 321 to 551 s each on 60 vCPUs (AMD EPYC, Intel Xeon).", "r²SCAN+rVV10 single point of a slab in our DFT code, 4 runs (60 to 140 atoms): 68 to 286 s each on 16 vCPUs (AMD EPYC, Intel Xeon)."]}